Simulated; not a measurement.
{"formula": "Y6AgSi2S14", "space_group": "P1", "property": "magnetic ground state among collinear orders", "method": {"name": "r²SCAN", "program": "dft", "known_error": "On insulators without a U in our tests, it told rightly whether a magnet has a net moment or is an antiferromagnet in 124 of 135, missed measured ordered moments by 0.4 μB on average, and gave an order to 9 of 22 that really have none. Its competing phases and elements may have used any of our builds. Put on one zero, their energies agreed within 0.13 meV per atom in nine of ten, but about one magnetic run in fifty ended in another state."}, "notes": ["The moments are spins alone, and a site's is that within a sphere whose radius is about 0.4 of its atom's shortest bond.", "A label such as S10 counts that element's sites, in the structure's order."], "caution": "Some of these results are doubtful; see the notes after them.", "values": {"magnetic_order": "antiferromagnetic", "kind_of_order_is_decided_in_this_method": true, "net_moment_μB_per_formula_unit": 0.0, "site_moments_μB": {"Ag": [0.22, -0.22], "S10": [0.12, -0.12], "S11": [0.12, -0.12], "S2": [0.12, -0.12], "S3": [0.12, -0.12]}, "list_of_orders_from_another_structure_or_filling": [{"order": "the ground state's order (spins opposed in none of the Ag–Ag pairs at 5.66 Å, all at 9.81 Å and all at 9.92 Å)", "energy_meV_per_magnetic_atom": -4.4}, {"order": "spins opposed in none of the Ag–Ag pairs at 5.66 Å, all at 9.81 Å and none at 9.92 Å", "energy_meV_per_magnetic_atom": -2.5}, {"order": "spins opposed in all of the Ag–Ag pairs at 5.66 Å, all at 9.81 Å and all at 9.92 Å", "energy_meV_per_magnetic_atom": -0.8}, {"order": "spins opposed in none of the Ag–Ag pairs at 5.66 Å, none at 9.81 Å and all at 9.92 Å", "energy_meV_per_magnetic_atom": -0.5}, {"order": "parallel spins", "energy_meV_per_magnetic_atom": 0}]}, "structure": {"cell": {"a": 5.661, "b": 9.808, "c": 9.915, "alpha": 60.73, "beta": 89.61, "gamma": 89.96}, "sites": [["Ag", "1a", 0, 0, 0], ["Y", "1a", 0.2219, 0.2331, 0.6389], ["Y", "1a", 0.224, 0.125, 0.23], ["Y", "1a", 0.2253, 0.6437, 0.1308], ["Y", "1a", 0.7217, 0.7694, 0.3637], ["Y", "1a", 0.7229, 0.8758, 0.7731], ["Y", "1a", 0.7258, 0.3546, 0.8724], ["Si", "1a", 0.1326, 0.6682, 0.6684], ["Si", "1a", 0.638, 0.3315, 0.3329], ["S", "1a", 0.0081, 0.3348, 0.331], ["S", "1a", 0.2379, 0.2541, 0.9099], ["S", "1a", 0.2402, 0.9118, 0.8369], ["S", "1a", 0.2552, 0.8296, 0.2689], ["S", "1a", 0.4871, 0.1053, 0.4746], ["S", "1a", 0.4869, 0.4801, 0.4108], ["S", "1a", 0.4907, 0.4133, 0.1084], ["S", "1a", 0.503, 0.6651, 0.6724], ["S", "1a", 0.7434, 0.1711, 0.7322], ["S", "1a", 0.7585, 0.0917, 0.1609], ["S", "1a", 0.7586, 0.7476, 0.0963], ["S", "1a", 0.9831, 0.587, 0.8928], ["S", "1a", 0.9835, 0.8942, 0.5266], ["S", "1a", 0.9842, 0.5216, 0.5878]], "relaxed_in": "r²SCAN", "starting_structure": "a guess, made by putting other elements into another crystal's structure, and relaxing or resizing it with learned potentials"}, "ground_state": {"method": "r²SCAN", "program": "dft", "energy_above_hull_meV_per_atom": 20}, "notes_on_the_results": {"notes": ["By their coarse meshes of k-points, the list's energies can be several meV off.", "The runs in the list of orders had another structure, spin state or filling of the orbitals than the ground state, so their energies don't measure the coupling of its spins.", "The crystal's relaxation began in space group P3 with 23 atoms in the primitive cell, and didn't keep that symmetry.", "Spins are parallel out to 5.66 Å, and opposed in all of the Ag–Ag pairs at 9.81 Å and in all at 9.92 Å. The spins form alternating (011) layers, 8.5 Å apart.", "This is the lowest state found from 14 collinear starts. The list's distances and energies, per Ag, are from rougher runs with fewer k-points, on one structure close to the final one. With the two compared states relaxed and with the full k-points, this state lies 4.5 meV per Ag below parallel spins. The list leaves out further states, from −0.1 up.", "The starting structure's symmetry leaves electrons in a partly filled degenerate level, so strains that split it were tried too, and led to this state.", "Parallel spins gain 33 meV per Ag on leaving the crystal's symmetry, under which the electrons share a degenerate level's orbitals equally. That comes from filling some of those orbitals rather than others, together with the distortion, and mostly from the filling if the atoms hardly move. The comparison of the orders allows for it.", "In r²SCAN, a gap as narrow as this crystal's is often half the real one, or less."]}}